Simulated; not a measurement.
{"series": "Competing phases: perovskite BaTiO₃ with 6 M for Ba and 6 Al for Ti in 8 formula units, with its cations in a quasi-random order, stress-free", "what_changes": "M", "about": "These values are gathered from the members' own records, and the series may have further members that aren't given here. A pair of members is compared in the methods that have both. The methods disagree on it if two put it in opposite orders, each by more than any stated margin, and it's otherwise too close to tell if one is within that margin. Signs are counted likewise. A percentage is null where the mean size is within the margin. Agreement between methods doesn't show that they're right.", "quantities": [{"quantity": "its energy over the compounds into which it could split, in meV per formula unit", "methods_and_checks": ["DFT in VASP at 0 K, in small ordered cells, from structures that the learned potential PET-MAD proposed. Each functional has its own relaxations, but for HSE06, which is on the r²SCAN+rVV10 structures. For such cells it has no check against measurements. A doped cell is one arrangement in one shape of cell, either of which can decide the sign of a change."], "members": [{"member": "La", "note": "As the cell repeats, its remaining Ba and Ti atoms form endless rows of sites under 4 Å apart.", "r²SCAN+rVV10": 124.5, "PBEsol": 106.6, "LDA": 103.7, "HSE06": 115.5}, {"member": "Nd", "note": "As the cell repeats, its remaining Ba and Ti atoms form endless rows of sites under 4 Å apart. ", "r²SCAN+rVV10": 173.1, "PBEsol": 149.3, "LDA": 146.2, "HSE06": 177.4}, {"member": "Y", "note": "As the cell repeats, its remaining Ba and Ti atoms form endless rows of sites under 4 Å apart.", "r²SCAN+rVV10": 329.6, "PBEsol": 307.1, "LDA": 305.5, "HSE06": 334.0}], "agreement": {"margin": 1.5, "all methods": {"on_each_member's_sign": {"agree": 3, "disagree": 0}, "on_each_pair's_order": {"agree": 3, "disagree": 0}}, "PBEsol against r²SCAN+rVV10": {"on_each_member's_sign": {"agree": 3, "disagree": 0}, "on_each_pair's_order": {"agree": 3, "disagree": 0}, "mean_difference": -21.4, "mean_absolute_difference_as_percent_of_the_mean_size": 10.2, "mean_absolute_difference_in_changes_between_members_as_percent_of_their_mean_size": 2.9}, "LDA against r²SCAN+rVV10": {"on_each_member's_sign": {"agree": 3, "disagree": 0}, "on_each_pair's_order": {"agree": 3, "disagree": 0}, "mean_difference": -23.9, "mean_absolute_difference_as_percent_of_the_mean_size": 11.4, "mean_absolute_difference_in_changes_between_members_as_percent_of_their_mean_size": 3.0}, "HSE06 against r²SCAN+rVV10": {"on_each_member's_sign": {"agree": 3, "disagree": 0}, "on_each_pair's_order": {"agree": 3, "disagree": 0}, "mean_difference": -0.1, "mean_absolute_difference_as_percent_of_the_mean_size": 2.8, "mean_absolute_difference_in_changes_between_members_as_percent_of_their_mean_size": 6.5}}}]}